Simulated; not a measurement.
{"material": "Fm-3m HfB₁₂(100) on P4/nmm Ba₂OTe(001)", "family": "metals on semiconductors and insulators", "design": {"substrate": "Ba2OTe", "film": "HfB12", "fit": 1}, "method": "One abrupt interface between two stoichiometric slabs in vacuum, at 0 K, with the film strained to the substrate. Indices are on the axes of each space group's standard setting. Each crystal was relaxed beforehand in r²SCAN+rVV10 in VASP. The learned potential PET-MAD ranked its faces and endings, and with D3 chose the arrangement, and but for magnetic metals and some other magnets set the film's thinning and inner displacements and each slab's far face, which DFT holds as they are. r²SCAN+rVV10 in our DFT code (PAW, 480 eV, dipole correction) relaxed up to 6 Å on each side of the interface, and the same atoms of each slab alone, for up to three pairs of endings. The values are those of the pair with the highest work of separation less the cost of its two cuts, which is the potential's less what the bare slabs gain in DFT. Band edges are those of the unstrained bulk crystals in HSE06, plus any spin–orbit shift from r²SCAN in VASP, lined up by the atoms' potentials in each slab's middle, and followed to the interface along any field there.", "check_against_measurements": {"summary": "The barriers were compared with published measurements on 249 pairs, whatever face was measured and with a pair's two barriers related by its measured gap, and were 0.45 eV off for electrons and 0.53 for holes (root mean square), with the largest misses on wide gaps. Their differences between two substrates under one metal beat predicting none, though for electrons only narrowly without the gaps of over 5 eV, but those between two metals on one substrate didn't: they were 0.44 eV off against 0.38, though 70% of those measured at 0.2 eV or more had the right sign. The works were compared with those of 62 pairs, mostly from liquid drops on ceramics or glass and then raised by 28% (the median by which the solid metals' calculated surface energies exceed their liquids' measured surface tensions), and were 0.76 J/m² too high on average, most of all on nitrides, SiC and diamond, and their differences were worse than predicting none (1.04 against 0.54 J/m²). The dipole is unchecked. Where two metals' barriers were calculated to differ by 0.65 eV or more, the measured difference was typically a third of that, so a ranking of metals is the calculation's, and may not hold in real contacts. The 25 electron barriers that were calculated at 0.6 eV or less, with 1.5 eV or more for holes, were 0.5 eV too low on average. About a fifth of the library was added after this comparison: most of its magnets, ordered alloys and semimetals, every crystal of over 24 atoms, and those with Pr, Nd or a noble gas. Eleven electron barriers with those metals, seven of them Cr's, were then 0.77 eV off, or 0.43 without Cr on BN, which was 2.2 eV too low. Three more were stopped unfinished.", "properties": {"electron barrier": {"bar": "missed, with an error in a change of substrate of 0.63 eV, against a bar of 0.40 and 1.31 for predicting no change", "least_change_taken_as_resolved": "0.65 eV"}, "hole barrier": {"bar": "missed, with an error in a change of substrate of 0.80 eV, against a bar of 0.40 and 1.71 for predicting no change", "least_change_taken_as_resolved": "0.8 eV"}}, "failed": {"a barrier's change between two metals on one substrate": "an error of 0.44 eV, against a bar of 0.40 and 0.38 for predicting no change", "work of separation": "an error in a change of 1.04 J/m², against a bar of 0.45 and 0.54 for predicting no change"}}, "known_limit": "Against measurements of liquid metals on crystals with a gap, this method's works of separation did worse than predicting no change. They are those of ideal, clean faces, and can be many times the measured ones, above all on diamond, SiC and nitrides.", "warnings": ["Nothing tests how far the two crystals would react in time, or whether this interface could be grown. Other faces, endings or oxygen contents can give very different values."], "substrate": {"formula": "Ba2OTe", "space_group": "P4/nmm", "lattice_lengths_A": [5.042, 5.042, 9.982], "face": "(001)", "cells_in_the_ending": 1, "outer_planes_before_relaxing": "Ba, Te at 0.4 Å, O at 2.4 Å", "on_the_relaxed_bare_face": "each element's outermost atom lies at a depth of 0.0 Å for Ba, 0.3 Å for Te and 2.4 Å for O", "hse06_gap_eV": 2.42, "r2scan_rvv10_gap_without_spin_orbit_coupling_eV": 2.1, "spin_orbit_coupling_included": true, "bare_ionisation_energy_eV": 4.44, "bare_electron_affinity_eV": 2.02}, "film": {"formula": "HfB12", "space_group": "Fm-3m", "lattice_lengths_A": [7.364, 7.364, 7.364], "face": "(100)", "cells_in_the_ending": 1, "outer_planes_before_relaxing": "B₄, B₄ at 1.2 Å, HfB₄ at 2.4 Å", "on_the_relaxed_bare_face": "each element's outermost atom lies at a depth of 0.0 Å for B and 2.6 Å for Hf", "note": "The lattice lengths are the unstrained crystal's, and the bare levels the strained film's.", "bare_work_function_eV": 4.57}, "fit": "1 cell of HfB₁₂(100) on 1 of Ba₂OTe(001), with [01-1] along [100], in 25.4 Å² and 55 atoms; the film is strained by −3.2% and −3.2% in the plane and +2.2% along its normal", "values": {"electron_barrier_eV": 0.63, "hole_barrier_eV": 1.78, "work_of_separation_J_per_m2": 1.18, "shortest_distance_across_A": 2.33, "interface_dipole_eV": 1.91}, "standard_errors": {}, "definitions": {"electron_barrier_eV": "The substrate's conduction edge less the Fermi level.", "hole_barrier_eV": "The Fermi level less the substrate's valence edge.", "work_of_separation_J_per_m2": "The energy to part the interface into two relaxed slabs, with the film still strained.", "shortest_distance_across_A": "The shortest distance between an atom of the substrate and one of the film.", "interface_dipole_eV": "How far joining raises the film's levels against the substrate's, from where a common vacuum level puts them."}, "search": ["the learned potential PET-MAD, with D3's dispersion, relaxed 32 placings of 2 pairs of endings, and has a work of separation of 1.17 J/m² for this one", "Ba₂OTe ends, before relaxing and in one cell of its face, in Ba, Te at 0.4 Å, O at 2.4 Å", "HfB₁₂ ends, before relaxing and in one cell of its face, in B₄, B₄ at 1.2 Å, HfB₄ at 2.4 Å"], "other_endings": ["in the same DFT with HfB₁₂ ending in HfB₄, B₄ at 1.3 Å, B₄ at 2.4 Å, which ranks 0.27 J/m² behind: electron barrier 0.80 eV, hole barrier 1.61 eV, dipole +1.58 eV and work of separation 0.92 J/m², with a bare work function of 4.40 eV for HfB₁₂ and B–Ba nearest across (its joined cell's furthest atom, of B, moved 0.40 Å)"], "bonding": "shortest distance across 2.33 Å (B–Te, the film's atom first); contacts within 1.17 times their covalent radii and 0.7 Å of both atoms' shortest: B–Te 3.9 per nm² at 2.33 Å, B–Ba 19.7 per nm² at 2.94–3.45 Å", "structure": {"cell_A": [[5.042, 0.0, 0.0], [0.0, 5.042, 0.0], [0.0, 0.0, 43.2]], "symbols": "Ba Te O Ba Ba O Te Ba Ba Te O Ba Ba O Te Ba Hf B B B B B B B B B B B B Hf B B B B B B B B B B B B Hf B B B B B B B B B B B B", "substrate_atoms": 16, "positions_from_the_learned_potential_A": [[0.0, 2.52, 7.21], [2.52, 0.0, 7.53], [0.0, 2.53, 9.59], [5.04, 5.04, 10.49], [2.51, 2.52, 10.49], [2.52, 0.0, 11.37], [0.0, 2.52, 13.45], [2.52, 0.0, 13.81], [0.0, 2.52, 17.12], [2.52, 0.0, 17.48], [0.0, 2.52, 19.56], [5.04, 0.01, 20.42], [2.51, 2.55, 20.42], [2.52, 0.04, 21.27], [0.03, 2.56, 23.3], [2.41, 0.05, 23.76], [4.42, 4.39, 35.45], [1.78, 3.71, 35.8], [1.65, 0.35, 35.99], [0.37, 1.62, 35.99], [3.73, 1.75, 35.8], [2.75, 0.96, 34.69], [0.99, 2.72, 34.68], [1.03, 1.0, 34.5], [2.79, 2.76, 34.77], [3.5, 0.18, 33.38], [0.2, 3.47, 33.38], [0.2, 0.18, 33.31], [3.5, 3.48, 33.41], [1.83, 1.81, 32.02], [4.33, 1.0, 32.08], [4.34, 2.65, 32.1], [2.68, 4.32, 32.1], [1.03, 4.31, 32.08], [0.18, 3.47, 30.81], [3.49, 0.15, 30.81], [3.49, 3.47, 30.81], [0.18, 0.16, 30.82], [0.97, 2.68, 29.58], [2.72, 0.93, 29.58], [2.7, 2.68, 29.57], [0.99, 0.97, 29.62], [4.36, 4.34, 28.62], [1.74, 3.49, 28.27], [1.79, 0.12, 28.3], [0.21, 1.84, 28.26], [3.58, 1.79, 28.33], [2.57, 1.15, 26.94], [1.26, 2.43, 26.71], [0.88, 0.81, 26.98], [2.87, 2.84, 27.1], [3.69, 0.25, 26.28], [0.39, 3.21, 25.48], [0.11, 4.79, 25.91], [3.96, 3.68, 26.21]], "relaxed_positions_A": [[0.0, 2.52, 7.21], [2.52, 0.0, 7.53], [0.0, 2.53, 9.59], [5.04, 5.04, 10.49], [2.51, 2.52, 10.49], [2.52, 0.0, 11.37], [0.0, 2.52, 13.45], [2.52, 0.0, 13.81], [0.0, 2.52, 17.12], [2.52, 0.0, 17.48], [0.0, 2.52, 19.56], [5.03, 0.01, 20.43], [2.51, 2.56, 20.43], [2.52, 0.06, 21.29], [0.02, 2.55, 23.32], [2.43, 0.06, 23.77], [4.4, 4.38, 35.51], [1.76, 3.7, 35.86], [1.63, 0.34, 36.06], [0.35, 1.61, 36.06], [3.71, 1.75, 35.87], [2.73, 0.95, 34.75], [0.97, 2.71, 34.75], [1.01, 0.99, 34.56], [2.77, 2.75, 34.83], [3.48, 0.17, 33.44], [0.19, 3.46, 33.44], [0.19, 0.17, 33.37], [3.49, 3.47, 33.47], [1.81, 1.8, 32.08], [4.31, 0.99, 32.15], [4.33, 2.64, 32.17], [2.66, 4.31, 32.17], [1.01, 4.3, 32.15], [0.16, 3.46, 30.88], [3.48, 0.14, 30.88], [3.47, 3.46, 30.88], [0.16, 0.15, 30.88], [0.96, 2.68, 29.64], [2.71, 0.91, 29.6], [2.68, 2.67, 29.65], [0.99, 0.96, 29.69], [4.32, 4.32, 28.69], [1.73, 3.47, 28.32], [1.74, 0.1, 28.35], [0.23, 1.84, 28.32], [3.59, 1.82, 28.39], [2.59, 1.12, 27.01], [1.29, 2.43, 26.73], [0.88, 0.82, 26.99], [2.89, 2.82, 27.13], [3.8, 0.29, 26.35], [0.42, 3.19, 25.51], [0.13, 4.78, 25.83], [4.01, 3.67, 26.23]], "largest_force_eV_per_A": 0.048}, "run_times": ["structure search with the learned potential PET-MAD and D3 (55 atoms): 219 s on 16 vCPUs (Intel Xeon).", "r²SCAN+rVV10 potentials and edges of a bulk crystal in our DFT code (8 atoms): 6 s on 16 vCPUs (AMD EPYC).", "HSE06 band edges of a bulk crystal in our DFT code (8 atoms): 8 s on 16 vCPUs (AMD EPYC).", "r²SCAN+rVV10 relaxation of a slab in our DFT code, 5 runs (16 to 55 atoms): 14 to 230 s each on 16 vCPUs (AMD EPYC, Intel Xeon).", "r²SCAN+rVV10 single point of a slab in our DFT code, 5 runs (16 to 55 atoms): 13 to 159 s each on 16 vCPUs (AMD EPYC, Intel Xeon)."]}